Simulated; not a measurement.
{"material": "amorphous Ge₃₅Si₁₆Se₃₄.₃Te₁₄.₇", "family": "chalcogenide glasses", "design": {"Ge": 35, "As": 0, "Sb": 0, "Si": 16, "Ga": 0, "chalcogens": {"Se": 70, "Te": 30}}, "nominal_atomic_percent": {"Ge": 35, "Si": 16, "Se": 34.3, "Te": 14.7}, "method": "One small cell of this glass, which a learned potential quenched from the melt. r²SCAN-D3 in the DFT code relaxed the atoms without spin, in a cell whose volume the potential had set, and HSE06 was run on the result. A gap lies between a cell's highest filled and lowest empty levels at Γ. The gap without tail states leaves about four orbitals per hundred atoms out of each band. The formation energy is from the elements' crystals, with no correction. The quench is many orders of magnitude faster than any real melt's, and the glass has no hydrogen or pores, so a deposited film may be denser or lighter. This composition may crystallise or unmix when it is really melted. In tests r²SCAN-D3 lowered the potential's resting cells by 20 to 75 meV/atom, so the potential's structures are approximate.", "check_against_measurements": "None of these values has been checked against measurements.", "atoms_in_the_cell": {"Ge": 28, "Se": 28, "Si": 13, "Te": 12}, "shows_crystalline_order": false, "formation_energy_ev_per_atom": -0.082, "r2scan_gap_ev": 0.29, "r2scan_gap_without_tail_states_ev": 1.346, "hse06_gap_ev": 0.484, "hse06_gap_without_tail_states_ev": 1.701, "relaxation": {"converged": true, "steps": 11, "energy_change_ev": -2.278, "largest_force_left_ev_per_angstrom": 0.043}, "structure_from_the_learned_potential": {"cubic_cell_side_angstrom": 13.312, "positions_angstrom": {"Ge": [[9.425, 4.307, 9.361], [8.056, 5.504, 7.592], [9.842, 5.861, 11.315], [0.468, 10.862, 4.388], [5.981, 6.933, 3.418], [12.327, 5.369, 5.957], [0.279, 7.551, 6.79], [12.551, 13.11, 4.077], [11.082, 13.216, 0.237], [9.763, 6.227, 0.615], [9.516, 0.805, 2.045], [8.393, 3.154, 2.933], [5.42, 12.331, 0.245], [4.965, 9.606, 10.574], [12.121, 10.641, 8.03], [4.189, 10.21, 0.731], [7.031, 1.846, 7.906], [12.132, 0.328, 11.267], [3.499, 10.804, 6.78], [0.226, 10.5, 1.879], [6.362, 10.443, 3.716], [10.231, 0.08, 9.687], [4.042, 9.698, 3.179], [5.066, 6.077, 1.148], [8.854, 11.245, 10.05], [0.873, 10.013, 6.713], [1.862, 9.702, 0.015], [8.708, 1.974, 9.74]], "Se": [[6.984, 4.944, 4.499], [11.554, 3.95, 8.123], [5.298, 1.542, 4.672], [7.785, 8.529, 3.474], [1.554, 2.607, 9.079], [11.569, 4.86, 1.545], [8.612, 2.367, 6.048], [2.254, 12.756, 11.135], [2.199, 6.226, 7.501], [3.845, 0.588, 1.152], [1.425, 2.716, 12.883], [5.48, 8.222, 8.627], [4.625, 7.806, 5.326], [0.147, 5.579, 10.895], [10.198, 12.692, 3.858], [7.45, 6.368, 11.124], [6.534, 12.083, 9.667], [3.273, 4.349, 4.38], [13.207, 12.922, 1.471], [4.761, 1.901, 10.936], [8.522, 10.582, 12.349], [3.636, 5.213, 11.059], [12.049, 2.907, 4.654], [10.921, 7.819, 10.365], [8.094, 1.355, 12.015], [3.386, 0.063, 7.52], [10.198, 9.436, 7.121], [10.259, 6.056, 4.901]], "Si": [[7.533, 7.388, 9.097], [3.024, 1.154, 12.463], [3.016, 0.968, 9.608], [1.722, 3.922, 10.953], [2.848, 6.365, 5.338], [10.515, 4.28, 3.466], [2.013, 6.726, 11.604], [5.561, 0.383, 6.632], [9.326, 8.963, 9.165], [10.802, 2.392, 6.59], [10.665, 10.915, 12.979], [6.252, 0.104, 11.517], [5.233, 3.73, 5.373]], "Te": [[7.579, 4.61, 0.809], [2.2, 9.009, 10.536], [11.3, 9.222, 1.391], [11.594, 0.093, 7.388], [7.254, 12.415, 2.124], [1.844, 7.159, 0.773], [6.482, 11.354, 6.247], [12.297, 10.951, 10.978], [5.761, 8.332, 13.13], [5.626, 4.155, 7.883], [0.845, 7.304, 4.123], [2.948, 11.871, 4.256]]}}, "structure_relaxed_by_dft": {"cubic_cell_side_angstrom": 13.312, "positions_angstrom": {"Ge": [[9.43, 4.444, 9.294], [8.16, 5.563, 7.381], [9.882, 5.947, 11.279], [0.422, 10.765, 4.452], [5.718, 7.086, 3.461], [12.312, 5.425, 5.494], [13.227, 7.541, 6.623], [12.56, 12.993, 4.184], [11.075, 0.052, 0.507], [9.895, 6.206, 0.572], [9.641, 0.708, 2.538], [7.815, 3.237, 2.831], [5.493, 12.269, 0.298], [4.877, 9.601, 10.709], [12.018, 10.753, 8.005], [4.054, 10.264, 0.703], [7.147, 1.824, 7.993], [12.306, 0.432, 11.552], [3.334, 10.324, 6.806], [0.277, 10.502, 1.928], [6.297, 10.515, 3.71], [10.44, 0.157, 9.882], [4.007, 9.69, 3.095], [4.93, 6.114, 1.134], [9.097, 11.252, 10.039], [0.715, 9.922, 6.718], [1.691, 9.932, 13.126], [8.848, 2.038, 9.799]], "Se": [[6.85, 5.009, 4.426], [11.488, 3.843, 8.027], [5.438, 1.561, 4.776], [7.656, 8.551, 3.75], [1.914, 2.704, 8.944], [11.182, 4.184, 1.205], [8.588, 2.015, 6.028], [2.401, 12.79, 11.134], [1.83, 6.271, 7.596], [3.992, 0.712, 1.116], [1.678, 2.869, 12.795], [5.382, 8.118, 8.837], [4.603, 7.499, 5.643], [0.227, 5.482, 10.743], [10.336, 12.182, 3.986], [7.548, 6.533, 11.108], [6.723, 12.048, 9.651], [3.105, 4.126, 4.788], [13.234, 12.968, 1.665], [4.929, 1.793, 10.893], [8.571, 10.797, 12.365], [3.744, 5.415, 10.944], [11.565, 2.641, 4.356], [10.968, 7.832, 10.065], [8.094, 1.52, 12.08], [3.481, 13.258, 7.53], [10.174, 9.585, 6.908], [10.287, 6.201, 4.33]], "Si": [[7.549, 7.404, 8.997], [3.167, 1.21, 12.452], [3.197, 0.934, 9.562], [1.943, 4.012, 10.828], [2.703, 6.255, 5.536], [10.097, 4.193, 3.224], [1.993, 6.836, 11.417], [5.684, 0.349, 6.701], [9.326, 9.002, 8.977], [10.773, 2.267, 6.527], [10.676, 11.088, 13.257], [6.552, 13.247, 11.593], [5.23, 3.76, 5.468]], "Te": [[7.415, 4.875, 0.699], [2.137, 9.105, 10.315], [11.299, 9.302, 1.591], [11.96, 0.186, 7.609], [7.137, 12.63, 2.305], [1.685, 7.352, 0.513], [6.767, 11.44, 6.227], [12.383, 11.012, 11.358], [5.698, 8.394, 13.149], [5.794, 4.172, 7.953], [0.889, 7.07, 4.023], [2.927, 11.757, 4.415]]}}, "run_times": ["a learned potential's quench at 0.5 K/ps in LAMMPS, 4 melts to a run, 4 runs (399 to 400 atoms): 5,292 to 5,705 s each on 4 vCPUs (AMD EPYC).", "a learned potential's quench of 6 small cells in LAMMPS (81 atoms): 304 s on 4 vCPUs (Intel Xeon).", "r²SCAN-D3 relaxation, 6 runs (80 to 82 atoms): 85 to 178 s each on 16 vCPUs (AMD EPYC, Intel Xeon).", "r²SCAN-D3 single point, 6 runs (80 to 82 atoms): 9 to 22 s each on 16 vCPUs (AMD EPYC, Intel Xeon).", "HSE06 single point, 6 runs (80 to 82 atoms): 27 to 56 s each on 16 vCPUs (AMD EPYC, Intel Xeon)."]}